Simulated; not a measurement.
{"formula": "LaBiO4", "space_group": "I4_1/a", "property": "infrared spectrum", "method": {"name": "r²SCAN, from the harmonic vibrations at Γ and the Born charges", "program": "dft", "known_error": "In our tests of r²SCAN on 200 measured infrared and Raman lines of 41 crystals, half of the frequencies were within 1.6% and nine in ten within 7%, soft ones worst, but no intensity was compared with a measurement."}, "notes": ["By symmetry, the optical modes are 3Ag + 5Bg + 5Eg, seen in Raman spectra alone; 4Au + 4Eu, seen in infrared spectra alone; and 3Bu, seen in neither.", "Only a few kinds of bond are examined in naming a mode's motion, so it may also stretch others.", "The lines are at their harmonic, transverse frequencies. Stability away from Γ wasn't calculated. Intensities are areas, averaged over directions and for a mole of the formula as it's written. A relative one has the largest as 100, and is null where symmetry forbids the line. Brackets give the direction of the field that is absorbed. Only the main shares of the kinetic energy are given.", "The values leave out spin–orbit coupling.", "The remaining notes are on the crystal's structure and ground state.", "The gap in r²SCAN is typically 20 to 30% too narrow, by our tests."], "structure": {"origin_choice": 2, "cell": {"a": 5.54, "c": 11.72}, "sites": [["La", "4a", 0, 0.25, 0.125], ["Bi", "4b", 0, 0.25, 0.625], ["O", "16f", 0.1842, 0.002, 0.7165]], "relaxed_in": "r²SCAN", "starting_structure": "a guess, made by putting other elements into another crystal's structure, and relaxing or resizing it with learned potentials"}, "values": {"infrared_active_lines": 8, "strongest_line_cm-1": 567, "its_intensity_km_per_mol": 1513, "total_intensity_km_per_mol": 4660, "highest_polar_longitudinal_frequency_cm-1": 656, "lines": [{"frequency_cm-1": 59, "symmetry": "Bg", "relative_intensity": null, "raman_active": true, "kinetic_energy": "Bi 74%, La 15%", "motion": "shifts BiO₄ groups"}, {"frequency_cm-1": 73, "symmetry": "Au (∥ c)", "relative_intensity": 8, "raman_active": false, "kinetic_energy": "O 41%, Bi 36%, La 23%", "motion": "bends BiO₄ groups"}, {"frequency_cm-1": 80, "symmetry": "Eu (⊥ c)", "relative_intensity": 43, "raman_active": false, "kinetic_energy": "O 93%", "motion": "bends BiO₄ groups"}, {"frequency_cm-1": 98, "symmetry": "Eg", "relative_intensity": null, "raman_active": true, "kinetic_energy": "Bi 69%, La 24%", "motion": "shifts BiO₄ groups"}, {"frequency_cm-1": 145, "symmetry": "Eg", "relative_intensity": null, "raman_active": true, "kinetic_energy": "La 73%, Bi 18%"}, {"frequency_cm-1": 163, "symmetry": "Eu (⊥ c)", "relative_intensity": 13, "raman_active": false, "kinetic_energy": "La 63%, Bi 33%"}, {"frequency_cm-1": 168, "symmetry": "Au (∥ c)", "relative_intensity": 26, "raman_active": false, "kinetic_energy": "O 53%, La 42%"}, {"frequency_cm-1": 176, "symmetry": "Bg", "relative_intensity": null, "raman_active": true, "kinetic_energy": "La 83%"}, {"frequency_cm-1": 206, "symmetry": "Bu", "relative_intensity": null, "raman_active": false, "kinetic_energy": "O 100%", "motion": "turns BiO₄ groups"}, {"frequency_cm-1": 210, "symmetry": "Ag", "relative_intensity": null, "raman_active": true, "kinetic_energy": "O 100%", "motion": "turns BiO₄ groups"}, {"frequency_cm-1": 267, "symmetry": "Ag", "relative_intensity": null, "raman_active": true, "kinetic_energy": "O 100%", "motion": "bends BiO₄ groups"}, {"frequency_cm-1": 272, "symmetry": "Eg", "relative_intensity": null, "raman_active": true, "kinetic_energy": "O 90%"}, {"frequency_cm-1": 280, "symmetry": "Bg", "relative_intensity": null, "raman_active": true, "kinetic_energy": "O 94%", "motion": "bends BiO₄ groups"}, {"frequency_cm-1": 299, "symmetry": "Eu (⊥ c)", "relative_intensity": 52, "raman_active": false, "kinetic_energy": "O 96%", "motion": "turns BiO₄ groups"}, {"frequency_cm-1": 342, "symmetry": "Eg", "relative_intensity": null, "raman_active": true, "kinetic_energy": "O 99%", "motion": "stretches La–O"}, {"frequency_cm-1": 352, "symmetry": "Au (∥ c)", "relative_intensity": 41, "raman_active": false, "kinetic_energy": "O 95%", "motion": "bends BiO₄ groups"}, {"frequency_cm-1": 380, "symmetry": "Bg", "relative_intensity": null, "raman_active": true, "kinetic_energy": "O 96%", "motion": "bends BiO₄ groups"}, {"frequency_cm-1": 456, "symmetry": "Bu", "relative_intensity": null, "raman_active": false, "kinetic_energy": "O 100%", "motion": "bends BiO₄ groups"}, {"frequency_cm-1": 567, "symmetry": "Eu (⊥ c)", "relative_intensity": 100, "raman_active": false, "kinetic_energy": "O 92%", "motion": "stretches Bi–O antisymmetrically"}, {"frequency_cm-1": 572, "symmetry": "Au (∥ c)", "relative_intensity": 27, "raman_active": false, "kinetic_energy": "O 96%", "motion": "stretches Bi–O antisymmetrically"}, {"frequency_cm-1": 584, "symmetry": "Bg", "relative_intensity": null, "raman_active": true, "kinetic_energy": "O 93%", "motion": "stretches Bi–O antisymmetrically"}, {"frequency_cm-1": 602, "symmetry": "Eg", "relative_intensity": null, "raman_active": true, "kinetic_energy": "O 94%", "motion": "stretches Bi–O antisymmetrically"}, {"frequency_cm-1": 616, "symmetry": "Bu", "relative_intensity": null, "raman_active": false, "kinetic_energy": "O 100%", "motion": "stretches Bi–O symmetrically"}, {"frequency_cm-1": 629, "symmetry": "Ag", "relative_intensity": null, "raman_active": true, "kinetic_energy": "O 100%", "motion": "stretches Bi–O symmetrically"}]}, "ground_state": {"method": "r²SCAN", "program": "dft", "energy_above_hull_meV_per_atom": 27, "magnetic_order": "none"}, "notes_on_the_results": {"notes": ["The Born charges, as means over directions and each element's atoms, are 4.49 for La, 4.57 for Bi and −2.26 for O. A line's dipole needn't follow from the mean Born charges, since their principal values run from −2.91 to −1.66 for O.", "The remaining notes are on the crystal's structure and ground state.", "The crystal lies 27 meV per atom above another structure of this formula, one from our own calculations in space group P2_1/c."]}, "run_times": {"this_property": ["r²SCAN DFPT Γ-point phonons, permittivity and Born charges with their ground state (12 atoms, 75 k-points, further k-points of its own for the field's response): 34 s on 16 vCPUs (AMD EPYC).", "r²SCAN DFPT Γ-point phonons with their ground state (12 atoms, 432 k-points): 68 s on 16 vCPUs (AMD EPYC).", "Together these used 27 vCPU-minutes."]}}